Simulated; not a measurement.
{"formula": "BaBi(BF4)F6", "space_group": "Pnma", "property": "orbital make-up of the electronic states", "method": {"name": "r²SCAN, with Löwdin's projections of the states", "program": "our DFT code", "known_error": "In our tests on 61 crystals, our DFT code and VASP agreed within 0.05 eV on a centre and 1 point on a share nine times in ten, but another choice of orbitals often changes a share by 10 to 60% of itself, and typically moves a centre by 0.1 eV, or by 0.3 for an early metal's d and 0.7 for a metal's p."}, "notes": ["Our DFT code projects the states on free atoms' orbitals, made orthogonal by Löwdin's method, and our own script averages over energy, so counts and shares are approximate.", "A shell's centre is the mean energy of the middle 80% of its filled states, over all its element's atoms, and its marks are the means around their 10% and 90% points. Its count includes its share of the bonds, so a formally empty shell has one too.", "What a shell has below the lowest energy that is counted, as in the 2s bands of N, O and F, is left out, so its count can be short.", "Energies are from the valence-band top, and states are counted down to −12 eV, or −17 for Ba 5p and Bi 6s. A shell may have gaps between its marks, so its centre is a mean and needn't be a level. Weight in a distant band can pull a mark far out, and the centre too.", "The shares of the highest filled and the lowest empty state are means over any states that are degenerate with them. Those within 0.3 eV can differ, since a flatter band nearby can outweigh that state.", "The rest of the states lies in shells that aren't named, such as most elements' outer s, or in no orbital, as between the atoms. Most metals' empty p shells aren't projected on, so their neighbours' counts and shares take in part of that weight.", "The empty d shell of Ba is projected on for the shares, and not for the counts.", "The d shell of Ba is wide enough to take in part of the neighbours' states, so its weight in the filled states can be too high.", "These states are calculated without spin–orbit coupling, which would split Ba 5p and Bi 6p.", "The remaining notes are on the crystal's structure and ground state.", "The gap of a halide in r²SCAN is typically 25 to 35% too narrow, by our tests."], "values": {"filled_shells": {"Ba 5p": {"electrons_per_atom": 6.0, "centre_eV": -8.21, "lower_mark_eV": -8.6, "upper_mark_eV": -6.0}, "Bi 6s": {"electrons_per_atom": 0.9, "centre_eV": -7.93, "lower_mark_eV": -8.7, "upper_mark_eV": -7.5}, "Bi 6p": {"electrons_per_atom": 0.8, "centre_eV": -3.47, "lower_mark_eV": -3.7, "upper_mark_eV": -2.3}, "B 2p": {"electrons_per_atom": 0.8, "centre_eV": -3.99, "lower_mark_eV": -4.2, "upper_mark_eV": -3.0}, "F 2p": {"electrons_per_atom": 5.6, "centre_eV": -1.65, "lower_mark_eV": -4.2, "upper_mark_eV": -0.4}}, "shares_within_0.3_eV_of_the_valence_band_top_percent": {"F 2p": 99}, "shares_within_0.3_eV_of_the_conduction_band_bottom_percent": {"F 2p": 51, "Bi 6s": 40, "Ba 5d": 3, "the rest": 5}, "shares_of_the_highest_filled_state_percent": {"F 2p": 100}, "shares_of_the_lowest_empty_state_percent": {"F 2p": 49, "Bi 6s": 38, "the rest": 13}}, "structure": {"cell": {"a": 10.812, "b": 6.785, "c": 11.75}, "sites": [["Ba", "4c", 0.2198, 0.25, 0.0932], ["Bi", "4c", 0.4992, 0.25, 0.7889], ["B", "4c", 0.3446, 0.25, 0.4199], ["F", "4c", 0.104, 0.25, 0.8504], ["F", "4c", 0.3011, 0.25, 0.308], ["F", "4c", 0.3964, 0.25, 0.9311], ["F", "4c", 0.4745, 0.25, 0.4193], ["F", "8d", 0.1036, 0.0379, 0.6416], ["F", "8d", 0.1122, 0.5429, 0.2231], ["F", "8d", 0.1979, 0.5821, 0.9765]], "relaxed_in": "r²SCAN", "starting_structure": "a guess, made by putting other elements into another crystal's structure, and relaxing or resizing it with learned potentials"}, "ground_state": {"method": "r²SCAN", "program": "our DFT code", "energy_above_hull_meV_per_atom": 0, "magnetic_order": "none"}, "notes_on_the_results": {"notes": ["The highest energy at which Ba 5p holds most of the states is −8.20 eV, and the next band begins 0.25 eV above that."]}, "run_times": {"this_property": ["Our DFT code, r²SCAN single point with density of states, 2 runs (52 atoms, 36 k-points, 200-point k-mesh for the density of states): 75 to 93 s each on 16 vCPUs (AMD EPYC).", "Of these, the runs added for the analysis of the shells (methods run: r²SCAN) used 25 vCPU-minutes.", "Of these, the runs added for the analysis of the band edges (methods run: r²SCAN) used 20 vCPU-minutes.", "A calculation may also rest on runs that weren't added for it."]}}